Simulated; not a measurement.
{"material": "F-43m ZnTe(110) on Fd-3m Bi₂Sn₂O₇(110)", "family": "junctions of semiconductors and insulators", "design": {"substrate": "Bi2Sn2O7", "film": "ZnTe", "fit": 1}, "method": "One abrupt interface between two stoichiometric slabs in vacuum, at 0 K, with the film strained to the substrate. Indices are on the axes of each space group's standard setting. Each crystal was relaxed beforehand in r²SCAN+rVV10 in VASP. The learned potential PET-MAD ranked its faces and endings, and with D3 chose the arrangement, and but for magnetic metals and some other magnets set the film's thinning and inner displacements and each slab's far face, which DFT holds as they are. r²SCAN+rVV10 in our DFT code (PAW, 480 eV, dipole correction) relaxed up to 6 Å on each side of the interface, and the same atoms of each slab alone, for up to three pairs of endings. The values are those of the pair with the highest work of separation less the cost of its two cuts, which is the potential's less what the bare slabs gain in DFT. Band edges are those of the unstrained bulk crystals in HSE06, plus any spin–orbit shift, lined up by the atoms' potentials in each slab's middle, and followed to the interface along any field there. The spin–orbit shifts of Bi₂Sn₂O₇ are HSE06's own, on that build. They're how far the whole zone's edges move, against the mean potential, when the coupling is turned on. The spin–orbit shifts of ZnTe are from r²SCAN in VASP.", "check_against_measurements": {"summary": "The valence offsets were compared with published measurements on 103 pairs, whatever face was measured, and the conduction offsets on 40, many of them derived from measured gaps. They were 0.91 and 0.93 eV off (root mean square). Half of the valence offsets were within 0.38 eV, but 19 missed by over 1 eV, and the worst by 3.9 eV. Sorted afterwards, those with a face that is said to be made neutral by a partly filled plane, or with a warning of a field, did no better than predicting no change, and those with a gap of over 6 eV were about 1.2 eV off. The work and the dipole are unchecked. About a fifth of the library was added after this comparison: most of its magnets, ordered alloys and semimetals, every crystal of over 24 atoms, and those with Pr, Nd or a noble gas.", "properties": {"valence offset": {"bar": "missed, with a mean error in a change of 0.92 eV, against a bar of 0.35 and 1.76 for predicting no change", "least_change_taken_as_resolved": "0.95 eV"}, "conduction offset": {"bar": "missed, with a mean error in a change of 0.70 eV, against a bar of 0.35 and 1.42 for predicting no change", "least_change_taken_as_resolved": "0.95 eV"}}}, "known_limit": "Our DFT code often warns that a k-mesh, which is shifted off Γ, lacks the crystal's symmetry. For 107 bulk crystals with that warning, the HSE06 gaps were within 0.1 eV of VASP's. Its effect on the slabs is untested.", "warnings": ["Nothing tests how far the two crystals would react in time, or whether this interface could be grown. Other faces, endings or oxygen contents can give very different values."], "caution": "Some of these results are doubtful; see the notes after them.", "substrate": {"formula": "Bi2Sn2O7", "space_group": "Fd-3m", "lattice_lengths_A": [10.61, 10.61, 10.61], "face": "(110)", "cells_in_the_ending": 1, "outer_planes_before_relaxing": "O₂, BiSn at 0.3 Å, O₂ at 0.7 Å, Bi₂Sn₂O₆ at 2.2 Å (the cut goes through a plane of O₄, and leaves it partly filled, with O₂)", "on_the_relaxed_bare_face": "each element's outermost atom lies at a depth of 0.0 Å for O, 0.4 Å for Bi and 0.6 Å for Sn", "hse06_gap_eV": 3.37, "r2scan_rvv10_gap_without_spin_orbit_coupling_eV": 3.09, "spin_orbit_coupling_included": true, "bare_ionisation_energy_eV": 7.21, "bare_electron_affinity_eV": 3.84}, "film": {"formula": "ZnTe", "space_group": "F-43m", "lattice_lengths_A": [6.085, 6.085, 6.085], "face": "(110)", "cells_in_the_ending": 1, "outer_planes_before_relaxing": "ZnTe, ZnTe at 2.2 Å", "on_the_relaxed_bare_face": "each element's outermost atom lies at a depth of 0.0 Å for Te and 0.7 Å for Zn", "note": "The lattice lengths are the unstrained crystal's, and the bare levels the strained film's.", "hse06_gap_eV": 2.03, "r2scan_rvv10_gap_without_spin_orbit_coupling_eV": 1.83, "spin_orbit_coupling_included": true, "bare_ionisation_energy_eV": 5.37, "bare_electron_affinity_eV": 3.34}, "fit": "3 cells of ZnTe(110) on 1 of Bi₂Sn₂O₇(110), with [1-1-2] along [1-10], in 79.6 Å² and 164 atoms; the film is strained by +0.7% and +0.7% in the plane and −0.3% along its normal", "values": {"valence_offset_eV": 2.87, "conduction_offset_eV": 1.53, "work_of_separation_J_per_m2": 0.39, "shortest_distance_across_A": 1.97, "interface_dipole_eV": 1.03, "alignment": "staggered (type II), with the lower conduction edge in Bi₂Sn₂O₇ and the higher valence edge in ZnTe"}, "standard_errors": {}, "definitions": {"valence_offset_eV": "The film's valence edge less the substrate's.", "conduction_offset_eV": "The film's conduction edge less the substrate's.", "work_of_separation_J_per_m2": "The energy to part the interface into two relaxed slabs, with the film still strained.", "shortest_distance_across_A": "The shortest distance between an atom of the substrate and one of the film.", "interface_dipole_eV": "How far joining raises the film's levels against the substrate's, from where a common vacuum level puts them."}, "search": ["the learned potential PET-MAD, with D3's dispersion, relaxed 32 placings, and has a work of separation of 0.44 J/m² for this one", "Bi₂Sn₂O₇ ends, before relaxing and in one cell of its face, in O₂, BiSn at 0.3 Å, O₂ at 0.7 Å, Bi₂Sn₂O₆ at 2.2 Å (the cut goes through a plane of O₄, and leaves it partly filled, with O₂)", "ZnTe ends, before relaxing and in one cell of its face, in ZnTe, ZnTe at 2.2 Å"], "other_endings": [], "bonding": "shortest distance across 1.97 Å (Zn–O, the film's atom first); contacts within 1.17 times their covalent radii and 0.7 Å of both atoms' shortest: Zn–O 2.5 per nm² at 1.97–2.05 Å, Te–Bi 1.3 per nm² at 3.20 Å", "structure": {"cell_A": [[7.503, 0.0, 0.0], [0.0, 10.61, 0.0], [0.0, 0.0, 51.84]], "symbols": "O O Bi Sn O O Bi Bi Sn Sn O O O O O O O O O O Bi Bi Sn Sn O O O O Bi Bi Sn Sn O O O O O O O O O O Bi Bi Sn Sn O O O O Bi Bi Sn Sn O O O O O O O O O O Bi Bi Sn Sn O O O O Bi Bi Sn Sn O O O O O O O O O O Bi Bi Sn Sn O O O O Bi Bi Sn Sn O O O O O O O O Bi Sn O O Zn Te Zn Te Zn Te Zn Te Zn Te Zn Te Zn Te Zn Te Zn Te Zn Te Zn Te Zn Te Zn Te Zn Te Zn Te Zn Te Zn Te Zn Te Zn Te Zn Te Zn Te Zn Te Zn Te Zn Te Zn Te Zn Te Zn Te", "substrate_atoms": 110, "positions_from_the_learned_potential_A": [[5.67, 8.4, 6.61], [1.16, 7.92, 6.54], [3.98, 9.72, 6.93], [7.35, 9.35, 7.1], [1.33, 0.12, 7.29], [5.92, 0.25, 7.36], [1.62, 6.99, 8.37], [5.4, 6.33, 9.04], [1.73, 1.24, 8.9], [5.66, 1.37, 9.01], [3.43, 8.52, 8.6], [7.38, 5.56, 8.96], [7.47, 2.26, 8.92], [3.71, 0.93, 8.49], [0.13, 8.5, 8.93], [4.08, 4.67, 8.82], [1.6, 10.59, 10.47], [2.17, 2.69, 10.29], [5.25, 2.57, 10.54], [5.96, 10.57, 10.4], [0.25, 4.08, 10.63], [3.64, 9.12, 10.83], [7.49, 9.26, 10.81], [3.76, 3.96, 10.7], [5.96, 7.95, 11.12], [5.23, 5.38, 11.08], [2.2, 5.23, 11.15], [1.6, 8.02, 11.16], [5.63, 1.33, 12.64], [1.88, 1.33, 12.64], [5.63, 6.63, 12.64], [1.88, 6.63, 12.64], [0.0, 2.65, 12.64], [3.75, 0.0, 12.64], [3.75, 7.49, 12.64], [0.0, 5.77, 12.64], [3.75, 3.12, 12.64], [0.0, 10.15, 12.64], [5.3, 5.31, 14.19], [5.95, 7.96, 14.19], [1.55, 7.96, 14.19], [2.2, 5.31, 14.19], [3.75, 9.28, 14.52], [0.0, 3.98, 14.52], [3.75, 3.98, 14.52], [0.0, 9.28, 14.52], [2.2, 2.65, 14.84], [1.55, 0.0, 14.84], [5.95, 0.0, 14.84], [5.3, 2.65, 14.84], [1.88, 6.63, 16.39], [5.63, 6.63, 16.39], [1.88, 1.33, 16.39], [5.63, 1.33, 16.39], [3.75, 7.96, 16.39], [0.0, 5.31, 16.39], [0.0, 2.19, 16.39], [3.75, 0.46, 16.39], [0.0, 8.42, 16.39], [3.75, 4.84, 16.39], [1.55, 0.0, 17.94], [2.2, 2.65, 17.94], [5.3, 2.65, 17.94], [5.95, 0.0, 17.94], [0.0, 3.98, 18.27], [3.75, 9.28, 18.27], [0.0, 9.28, 18.27], [3.75, 3.98, 18.27], [5.95, 7.96, 18.6], [5.3, 5.31, 18.6], [2.2, 5.31, 18.6], [1.55, 7.96, 18.6], [5.82, 1.12, 20.07], [2.05, 1.55, 20.07], [5.62, 6.59, 20.13], [1.84, 6.65, 20.13], [0.14, 2.6, 20.15], [3.94, 10.42, 20.27], [3.74, 7.45, 20.19], [7.49, 5.79, 20.16], [3.62, 3.2, 20.17], [7.48, 10.15, 20.19], [5.25, 5.25, 21.69], [5.9, 8.04, 21.52], [1.54, 8.04, 21.61], [2.25, 5.4, 21.72], [3.99, 9.0, 21.97], [7.22, 4.13, 22.18], [3.7, 3.96, 22.11], [7.48, 9.21, 22.05], [2.3, 2.41, 22.26], [1.12, 10.42, 23.3], [5.89, 10.59, 22.27], [5.32, 2.76, 22.48], [2.12, 6.3, 23.78], [6.08, 6.9, 24.92], [1.85, 1.56, 24.01], [5.79, 1.32, 23.78], [4.58, 8.35, 24.3], [0.16, 5.49, 23.87], [0.01, 2.43, 23.91], [3.81, 0.93, 24.3], [7.36, 8.21, 23.85], [3.23, 4.47, 24.02], [1.54, 0.75, 25.89], [6.25, 0.04, 25.19], [3.92, 9.73, 25.81], [0.46, 9.6, 25.26], [6.95, 8.2, 26.42], [2.15, 8.65, 25.46], [1.02, 1.6, 44.57], [6.28, 0.53, 45.3], [5.16, 1.32, 43.05], [2.67, 0.43, 42.96], [6.39, 8.4, 40.82], [6.4, 0.44, 40.86], [5.15, 1.32, 38.7], [2.66, 0.43, 38.7], [1.4, 1.32, 36.56], [6.41, 0.43, 36.56], [5.15, 1.32, 34.41], [2.66, 0.43, 34.41], [1.42, 1.3, 32.2], [6.42, 0.41, 32.36], [5.05, 1.3, 30.31], [2.57, 0.51, 29.96], [1.11, 1.51, 27.68], [6.26, 0.53, 28.21], [3.52, 5.14, 44.57], [1.28, 4.07, 45.3], [0.16, 4.85, 43.05], [5.17, 3.97, 42.96], [1.39, 1.33, 40.82], [1.4, 3.98, 40.86], [0.15, 4.86, 38.7], [5.16, 3.97, 38.7], [3.9, 4.86, 36.56], [1.41, 3.97, 36.56], [0.15, 4.86, 34.41], [5.16, 3.97, 34.41], [3.88, 4.9, 32.29], [1.4, 3.96, 32.24], [0.2, 4.82, 30.0], [5.18, 3.94, 30.21], [3.5, 4.94, 28.53], [1.25, 4.13, 27.66], [6.02, 8.67, 44.57], [3.78, 7.6, 45.3], [2.66, 8.39, 43.05], [0.16, 7.5, 42.96], [3.89, 4.86, 40.82], [3.9, 7.51, 40.86], [2.65, 8.4, 38.7], [0.16, 7.5, 38.7], [6.4, 8.4, 36.56], [3.91, 7.5, 36.56], [2.65, 8.4, 34.41], [0.16, 7.5, 34.41], [6.41, 8.38, 32.27], [3.91, 7.55, 32.28], [2.67, 8.49, 30.11], [0.24, 7.47, 30.2], [6.41, 8.52, 28.25], [4.0, 7.43, 28.11]], "relaxed_positions_A": [[5.67, 8.4, 6.61], [1.16, 7.92, 6.54], [3.98, 9.72, 6.93], [7.35, 9.35, 7.1], [1.33, 0.12, 7.29], [5.92, 0.25, 7.36], [1.62, 6.99, 8.37], [5.4, 6.33, 9.04], [1.73, 1.24, 8.9], [5.66, 1.37, 9.01], [3.43, 8.52, 8.6], [7.38, 5.56, 8.96], [7.47, 2.26, 8.92], [3.71, 0.93, 8.49], [0.13, 8.5, 8.93], [4.08, 4.67, 8.82], [1.6, 10.59, 10.47], [2.17, 2.69, 10.29], [5.25, 2.57, 10.54], [5.96, 10.57, 10.4], [0.25, 4.08, 10.63], [3.64, 9.12, 10.83], [7.49, 9.26, 10.81], [3.76, 3.96, 10.7], [5.96, 7.95, 11.12], [5.23, 5.38, 11.08], [2.2, 5.23, 11.15], [1.6, 8.02, 11.16], [5.63, 1.33, 12.64], [1.88, 1.33, 12.64], [5.63, 6.63, 12.64], [1.88, 6.63, 12.64], [0.0, 2.65, 12.64], [3.75, 0.0, 12.64], [3.75, 7.49, 12.64], [0.0, 5.77, 12.64], [3.75, 3.12, 12.64], [0.0, 10.15, 12.64], [5.3, 5.31, 14.19], [5.95, 7.96, 14.19], [1.55, 7.96, 14.19], [2.2, 5.31, 14.19], [3.75, 9.28, 14.52], [0.0, 3.98, 14.52], [3.75, 3.98, 14.52], [0.0, 9.28, 14.52], [2.2, 2.65, 14.84], [1.55, 0.0, 14.84], [5.95, 0.0, 14.84], [5.3, 2.65, 14.84], [1.88, 6.63, 16.39], [5.63, 6.63, 16.39], [1.88, 1.33, 16.39], [5.63, 1.33, 16.39], [3.75, 7.96, 16.39], [0.0, 5.31, 16.39], [0.0, 2.19, 16.39], [3.75, 0.46, 16.39], [0.0, 8.42, 16.39], [3.75, 4.84, 16.39], [1.55, 0.0, 17.94], [2.2, 2.65, 17.94], [5.3, 2.65, 17.94], [5.95, 0.0, 17.94], [0.0, 3.98, 18.27], [3.75, 9.28, 18.27], [0.0, 9.28, 18.27], [3.75, 3.98, 18.27], [5.95, 7.96, 18.6], [5.3, 5.31, 18.6], [2.2, 5.31, 18.6], [1.55, 7.96, 18.6], [5.82, 1.11, 20.11], [2.05, 1.56, 20.1], [5.62, 6.59, 20.13], [1.84, 6.65, 20.13], [0.16, 2.61, 20.13], [3.95, 10.42, 20.24], [3.75, 7.45, 20.17], [7.49, 5.79, 20.13], [3.6, 3.2, 20.17], [7.48, 10.16, 20.18], [5.25, 5.25, 21.68], [5.9, 8.06, 21.5], [1.55, 8.07, 21.58], [2.26, 5.41, 21.72], [3.99, 9.01, 21.98], [7.22, 4.11, 22.2], [3.69, 3.96, 22.11], [7.48, 9.22, 22.05], [2.27, 2.43, 22.26], [1.13, 10.42, 23.27], [5.89, 10.61, 22.24], [5.32, 2.76, 22.46], [2.1, 6.28, 23.81], [6.05, 6.9, 24.91], [1.84, 1.55, 24.01], [5.76, 1.32, 23.78], [4.55, 8.32, 24.25], [0.16, 5.46, 23.88], [-0.01, 2.42, 23.89], [3.79, 0.92, 24.25], [7.35, 8.2, 23.82], [3.24, 4.46, 24.01], [1.53, 0.72, 25.87], [6.23, -0.02, 25.11], [3.89, 9.67, 25.81], [0.45, 9.58, 25.26], [6.94, 8.18, 26.39], [2.13, 8.6, 25.4], [1.04, 1.59, 44.54], [6.3, 0.52, 45.26], [5.18, 1.31, 43.02], [2.68, 0.42, 42.92], [6.41, 8.4, 40.79], [6.42, 0.43, 40.82], [5.17, 1.32, 38.67], [2.68, 0.42, 38.67], [1.42, 1.32, 36.53], [6.43, 0.42, 36.53], [5.17, 1.32, 34.38], [2.68, 0.42, 34.38], [1.43, 1.29, 32.18], [6.44, 0.39, 32.31], [5.09, 1.28, 30.28], [2.59, 0.49, 29.92], [1.15, 1.47, 27.74], [6.25, 0.54, 28.12], [3.54, 5.13, 44.54], [1.3, 4.06, 45.26], [0.18, 4.85, 43.02], [5.19, 3.96, 42.92], [1.41, 1.32, 40.79], [1.42, 3.97, 40.82], [0.17, 4.85, 38.67], [5.18, 3.96, 38.67], [3.92, 4.85, 36.53], [1.43, 3.96, 36.53], [0.17, 4.85, 34.38], [5.18, 3.96, 34.38], [3.9, 4.89, 32.27], [1.42, 3.95, 32.2], [0.24, 4.8, 29.96], [5.21, 3.93, 30.18], [3.53, 4.87, 28.49], [1.28, 4.09, 27.61], [6.04, 8.67, 44.54], [3.8, 7.6, 45.26], [2.68, 8.38, 43.02], [0.18, 7.5, 42.92], [3.91, 4.86, 40.79], [3.92, 7.51, 40.82], [2.67, 8.39, 38.67], [0.18, 7.5, 38.67], [6.42, 8.39, 36.53], [3.93, 7.5, 36.53], [2.67, 8.39, 34.38], [0.18, 7.5, 34.38], [6.44, 8.36, 32.24], [3.93, 7.53, 32.24], [2.7, 8.47, 30.09], [0.27, 7.46, 30.16], [6.42, 8.54, 28.25], [4.03, 7.39, 28.07]], "largest_force_eV_per_A": 0.078}, "notes_on_the_results": {"warnings": ["Bi₂Sn₂O₇'s bare levels, and so the dipole, are those of its partly filled plane, and may be far from a real surface's. So may the line-up, where the crystals hardly bond.", "The comparison with measurements had no search of the whole zone, and took every spin–orbit shift from r²SCAN, so it doesn't test how the edges of Bi₂Sn₂O₇ are found here."]}, "run_times": ["structure search with the learned potential PET-MAD and D3 (164 atoms): 676 s on 16 vCPUs (AMD EPYC).", "r²SCAN+rVV10 potentials and edges of a bulk crystal in our DFT code, 2 runs (2 to 22 atoms): 4 to 18 s each on 16 vCPUs (AMD EPYC).", "HSE06 band edges of a bulk crystal in our DFT code (22 atoms): 12 s on 60 vCPUs (AMD EPYC).", "HSE06 band edges of a bulk crystal in our DFT code (2 atoms): 26 s on 16 vCPUs (Intel Xeon).", "r²SCAN+rVV10 relaxation of a slab in our DFT code, 3 runs (54 to 164 atoms): 38 to 748 s each on 16 vCPUs (Intel Xeon).", "r²SCAN+rVV10 single point of a slab in our DFT code, 3 runs (54 to 164 atoms): 46 to 385 s each on 16 vCPUs (Intel Xeon).", "HSE06 band edges of Bi₂Sn₂O₇, at listed points and over the zone, in our DFT code (22 atoms): 24 s on 16 vCPUs (AMD EPYC).", "HSE06 band edges of Bi₂Sn₂O₇ over the zone, without and with spin–orbit coupling, each started from r²SCAN, in our DFT code (22 atoms): 488 s on 16 vCPUs (Intel Xeon).", "HSE06 band edges of ZnTe, at listed points and over the zone, in our DFT code (2 atoms): 11 s on 16 vCPUs (Intel Xeon)."]}